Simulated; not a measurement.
{"material": "amorphous Ge₂₉Si₁₆Sb₈S₂₈.₇Te₁₈.₃", "family": "chalcogenide glasses", "design": {"Ge": 29, "As": 0, "Sb": 8, "Si": 16, "Ga": 0, "chalcogens": {"S": 61, "Te": 39}}, "nominal_atomic_percent": {"Ge": 29, "Si": 16, "Sb": 8, "S": 28.67, "Te": 18.33}, "method": "One small cell of this glass, which a learned potential quenched from the melt. r²SCAN-D3 in the DFT code relaxed the atoms without spin, in a cell whose volume the potential had set, and HSE06 was run on the result. A gap lies between a cell's highest filled and lowest empty levels at Γ. The gap without tail states leaves about four orbitals per hundred atoms out of each band. The formation energy is from the elements' crystals, with no correction. The quench is many orders of magnitude faster than any real melt's, and the glass has no hydrogen or pores, so a deposited film may be denser or lighter. This composition may crystallise or unmix when it is really melted. In tests r²SCAN-D3 lowered the potential's resting cells by 20 to 75 meV/atom, so the potential's structures are approximate.", "check_against_measurements": "None of these values has been checked against measurements.", "atoms_in_the_cell": {"Ge": 23, "S": 23, "Sb": 6, "Si": 13, "Te": 15}, "shows_crystalline_order": false, "formation_energy_ev_per_atom": -0.137, "r2scan_gap_ev": 0.878, "r2scan_gap_without_tail_states_ev": 1.544, "hse06_gap_ev": 1.205, "hse06_gap_without_tail_states_ev": 1.915, "relaxation": {"converged": true, "steps": 19, "energy_change_ev": -3.179, "largest_force_left_ev_per_angstrom": 0.036}, "structure_from_the_learned_potential": {"cubic_cell_side_angstrom": 13.389, "positions_angstrom": {"Ge": [[5.99, 2.727, 8.712], [8.4, 7.012, 5.712], [2.194, 11.1, 4.333], [9.765, 12.824, 4.028], [0.686, 12.934, 3.495], [5.778, 11.048, 9.772], [7.635, 10.084, 8.393], [3.412, 3.014, 10.984], [7.728, 12.613, 1.2], [8.526, 3.104, 1.329], [11.819, 12.436, 2.648], [7.572, 4.645, 8.435], [1.043, 3.096, 11.846], [3.686, 0.949, 5.516], [10.916, 1.439, 9.863], [6.676, 8.155, 7.112], [10.171, 4.186, 5.14], [11.657, 0.872, 1.0], [9.642, 5.144, 2.715], [3.147, 6.372, 5.984], [3.89, 5.931, 8.279], [10.242, 10.913, 11.287], [11.833, 10.175, 1.508]], "S": [[11.373, 9.215, 3.629], [12.232, 10.386, 10.088], [0.448, 0.772, 5.39], [11.274, 6.389, 1.688], [5.38, 9.412, 0.941], [12.109, 11.096, 6.626], [11.801, 2.691, 2.402], [6.254, 3.524, 1.003], [10.287, 2.699, 7.988], [3.231, 11.637, 13.317], [0.57, 4.297, 4.334], [7.818, 5.117, 11.756], [13.304, 3.699, 9.918], [2.236, 7.104, 9.273], [9.393, 10.42, 1.249], [4.409, 9.497, 10.796], [2.492, 2.799, 7.0], [10.45, 0.665, 5.798], [4.291, 4.952, 11.898], [12.785, 0.245, 8.505], [4.199, 11.779, 3.348], [6.522, 11.745, 11.852], [10.982, 3.943, 12.449]], "Sb": [[4.034, 12.674, 8.534], [3.107, 10.133, 6.774], [4.784, 8.361, 5.213], [2.055, 1.255, 1.889], [1.236, 7.87, 7.159], [6.584, 7.274, 11.265]], "Si": [[6.142, 6.561, 8.793], [4.924, 10.562, 12.575], [11.582, 4.804, 10.55], [0.476, 3.238, 2.446], [11.694, 11.747, 8.616], [12.094, 5.543, 13.347], [12.275, 13.206, 6.408], [9.351, 9.449, 3.15], [3.715, 10.527, 1.699], [6.132, 3.978, 12.331], [9.993, 4.657, 8.752], [3.723, 3.588, 8.64], [2.54, 4.165, 5.21]], "Te": [[7.501, 4.457, 5.747], [0.379, 0.667, 12.802], [8.207, 10.839, 4.891], [12.237, 7.099, 11.377], [7.945, 7.32, 3.002], [6.084, 0.628, 7.037], [6.004, 1.703, 11.173], [8.912, 8.609, 10.213], [7.906, 1.181, 3.23], [9.361, 0.766, 13.062], [1.811, 9.143, 2.622], [1.119, 4.939, 0.552], [9.334, 12.54, 9.154], [10.858, 6.249, 6.881], [4.217, 2.978, 3.756]]}}, "structure_relaxed_by_dft": {"cubic_cell_side_angstrom": 13.389, "positions_angstrom": {"Ge": [[6.081, 3.034, 8.988], [8.469, 7.237, 5.718], [2.149, 10.888, 4.113], [10.2, 12.981, 4.055], [0.895, 12.92, 3.429], [5.256, 10.906, 9.467], [7.07, 10.322, 7.777], [3.539, 2.722, 11.34], [7.866, 12.591, 1.091], [8.518, 3.368, 1.201], [12.078, 12.307, 2.487], [7.501, 4.955, 8.423], [1.056, 3.287, 11.712], [3.679, 0.438, 6.512], [11.003, 1.272, 10.128], [6.346, 8.181, 6.728], [9.857, 3.886, 5.059], [11.806, 0.744, 0.902], [9.423, 5.172, 2.88], [3.051, 6.1, 6.113], [3.729, 5.868, 8.435], [10.108, 10.601, 11.048], [11.847, 10.052, 1.354]], "S": [[11.404, 9.159, 3.522], [12.395, 10.404, 10.173], [0.834, 0.639, 5.408], [11.36, 6.139, 2.086], [5.277, 9.348, 0.646], [12.403, 11.099, 6.637], [11.846, 2.568, 2.321], [6.308, 4.212, 1.162], [9.599, 2.41, 8.723], [3.573, 12.023, 13.354], [0.645, 4.151, 4.347], [7.79, 5.639, 11.635], [13.035, 3.882, 9.97], [1.975, 7.06, 9.243], [9.29, 10.545, 1.264], [3.803, 9.644, 10.777], [2.66, 2.607, 7.22], [10.782, 0.77, 5.903], [4.297, 4.979, 11.804], [13.034, 0.247, 8.543], [4.267, 11.467, 3.381], [6.511, 11.477, 11.397], [10.794, 3.936, 12.573]], "Sb": [[4.01, 13.264, 9.185], [2.832, 9.814, 6.485], [4.408, 8.044, 4.904], [2.351, 1.349, 1.924], [1.002, 7.578, 7.042], [6.691, 7.773, 10.932]], "Si": [[5.935, 6.799, 8.629], [4.843, 10.614, 12.348], [11.308, 4.916, 10.702], [0.514, 3.132, 2.443], [11.968, 11.724, 8.651], [11.821, 5.535, 0.147], [12.591, 13.233, 6.456], [9.368, 9.549, 3.167], [3.767, 10.577, 1.526], [6.234, 4.384, 12.439], [9.899, 4.533, 8.813], [3.695, 3.55, 8.996], [2.598, 3.882, 5.282]], "Te": [[7.348, 4.738, 5.772], [0.422, 0.834, 12.658], [8.544, 11.105, 4.962], [11.85, 7.2, 11.658], [7.838, 7.498, 3.045], [6.245, 0.758, 7.672], [6.675, 2.122, 11.392], [8.829, 8.73, 9.298], [8.237, 1.124, 3.149], [9.698, 0.383, 12.848], [1.668, 9.264, 2.087], [0.929, 4.922, 0.545], [9.588, 12.458, 9.081], [11.311, 5.296, 6.91], [4.139, 2.649, 3.798]]}}, "run_times": ["a learned potential's quench at 0.5 K/ps in LAMMPS, 4 melts to a run, 4 runs (399 to 401 atoms): 6,040 to 7,192 s each on 4 vCPUs (AMD EPYC, Intel Xeon).", "a learned potential's quench of 6 small cells in LAMMPS (80 atoms): 229 s on 4 vCPUs (AMD EPYC).", "r²SCAN-D3 relaxation, 6 runs (77 to 82 atoms): 119 to 263 s each on 16 vCPUs (AMD EPYC, Intel Xeon).", "r²SCAN-D3 single point, 6 runs (77 to 82 atoms): 8 to 16 s each on 16 vCPUs (AMD EPYC).", "HSE06 single point, 6 runs (77 to 82 atoms): 24 to 45 s each on 16 vCPUs (AMD EPYC, Intel Xeon)."]}